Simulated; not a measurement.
{"series": "incorporation of an adatom, as the dopant changes (its sublattice: cation sites; crystal: GaP; face: (110); cover: none)", "what_changes": "the dopant", "about": "These values are gathered from the members' own records, and the series may have further members that aren't given here. A pair of members is compared in the methods that have both. The methods disagree on it if two put it in opposite orders, each by more than any stated margin, and it's otherwise too close to tell if one is within that margin. Signs are counted likewise. A percentage is null where the mean size is within the margin. Agreement between methods doesn't show that they're right.", "quantities": [{"quantity": "the incorporation energy, in eV", "methods_and_checks": ["Plane-wave PAW DFT on slabs in the DFT code, with no zero-point terms. A learned potential proposed the structures, r²SCAN+rVV10 converged them, and any other method is a single point on those. This sort of energy hasn't been checked against measurements. RPBE has no dispersion term, so can put a state that dispersion binds, as it does a large adsorbed molecule, far too high. The methods' agreement is therefore also counted without it."], "members": [{"member": "Al", "r²SCAN+rVV10": -0.65, "HSE06-D3(BJ)": -0.72, "rev-vdW-DF2": -0.72, "RPBE": -0.73}, {"member": "Mg", "r²SCAN+rVV10": -0.37, "HSE06-D3(BJ)": -0.39, "rev-vdW-DF2": -0.36, "RPBE": -0.36, "ωB97M-V": -0.4}], "agreement": {"margin": 0.03, "all methods but RPBE": {"on_each_member's_sign": {"agree": 2, "disagree": 0}, "on_each_pair's_order": {"agree": 1, "disagree": 0}}, "all methods": {"on_each_member's_sign": {"agree": 2, "disagree": 0}, "on_each_pair's_order": {"agree": 1, "disagree": 0}}, "HSE06-D3(BJ) against r²SCAN+rVV10": {"on_each_member's_sign": {"agree": 2, "disagree": 0}, "on_each_pair's_order": {"agree": 1, "disagree": 0}, "mean_difference": -0.045, "mean_absolute_difference_as_percent_of_the_mean_size": 8.8, "mean_absolute_difference_in_changes_between_members_as_percent_of_their_mean_size": 17.9}, "rev-vdW-DF2 against r²SCAN+rVV10": {"on_each_member's_sign": {"agree": 2, "disagree": 0}, "on_each_pair's_order": {"agree": 1, "disagree": 0}, "mean_difference": -0.03, "mean_absolute_difference_as_percent_of_the_mean_size": 7.8, "mean_absolute_difference_in_changes_between_members_as_percent_of_their_mean_size": 28.6}, "RPBE against r²SCAN+rVV10": {"on_each_member's_sign": {"agree": 2, "disagree": 0}, "on_each_pair's_order": {"agree": 1, "disagree": 0}, "mean_difference": -0.035, "mean_absolute_difference_as_percent_of_the_mean_size": 8.8, "mean_absolute_difference_in_changes_between_members_as_percent_of_their_mean_size": 32.1}}}]}